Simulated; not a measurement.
{"formula": "Fr2SbI5", "space_group": "I4mm", "property": "orbital make-up of the electronic states", "method": {"name": "r²SCAN+rVV10, with Löwdin's projections of the states", "program": "our DFT code", "known_error": "In our tests on 61 crystals, our DFT code and VASP agreed within 0.05 eV on a centre and 1 point on a share nine times in ten, but another choice of orbitals often changes a share by 10 to 60% of itself, and typically moves a centre by 0.1 eV, or by 0.3 for an early metal's d and 0.7 for a metal's p."}, "notes": ["Our DFT code projects the states on free atoms' orbitals, made orthogonal by Löwdin's method, and our own script averages over energy, so counts and shares are approximate.", "A shell's centre is the mean energy of the middle 80% of its filled states, over all its element's atoms, and its marks are the means around their 10% and 90% points. Its count includes its share of the bonds, so a formally empty shell has one too.", "Energies are from the valence-band top, and states are counted down to −17 eV. A shell may have gaps between its marks, so its centre is a mean and needn't be a level. Weight in a distant band can pull a mark far out, and the centre too.", "The shares of the highest filled and the lowest empty state are means over any states that are degenerate with them. Those within 0.3 eV can differ, since a flatter band nearby can outweigh that state.", "The rest of the states lies in shells that aren't named, such as most elements' outer s, or in no orbital, as between the atoms. Most metals' empty p shells aren't projected on, so their neighbours' counts and shares take in part of that weight.", "These states are calculated without spin–orbit coupling, which would split I 5p and Sb 5p.", "The remaining notes are on the crystal's structure and ground state.", "Nearly all the compounds of Fr from which the hull is built are copies of like elements' compounds, so a missing competing phase is likelier than usual.", "The gap of a halide in r²SCAN+rVV10 is typically 25 to 35% too narrow, by our tests.", "With spin–orbit coupling a gap in r²SCAN+rVV10 is usually too narrow, so it needn't be nearer the real one than the gap without."], "values": {"filled_shells": {"Sb 5s": {"electrons_per_atom": 1.9, "centre_eV": -8.25, "lower_mark_eV": -12.6, "upper_mark_eV": -1.5}, "Sb 5p": {"electrons_per_atom": 2.5, "centre_eV": null, "lower_mark_eV": null, "upper_mark_eV": -2.1}, "I 5p": {"electrons_per_atom": 5.4, "centre_eV": -1.38, "lower_mark_eV": -3.2, "upper_mark_eV": -0.5}}, "shares_within_0.3_eV_of_the_valence_band_top_percent": {"I 5p": 83, "Sb 5s": 11, "Sb 5p": 4, "the rest": 1}, "shares_within_0.3_eV_of_the_conduction_band_bottom_percent": {"Sb 5p": 55, "I 5p": 31, "Sb 5s": 2, "the rest": 13}, "shares_of_the_highest_filled_state_percent": {"I 5p": 83, "Sb 5s": 13, "Sb 5p": 4, "the rest": 1}, "shares_of_the_lowest_empty_state_percent": {"Sb 5p": 58, "I 5p": 28, "Sb 5s": 1, "the rest": 13}}, "structure": {"cell": {"a": 8.676, "c": 10.616}, "sites": [["Fr", "4b", 0, 0.5, 0], ["Sb", "2a", 0, 0, 0.2534], ["I", "2a", 0, 0, 0.5119], ["I", "8c", 0.2467, 0.2467, 0.2506]], "relaxed_in": "r²SCAN+rVV10", "starting_structure": "a guess, made by putting other elements into another crystal's structure, with its cell estimated from like compounds, by learned potentials and a fit to DFT's volumes"}, "ground_state": {"method": "r²SCAN+rVV10", "program": "our DFT code", "energy_above_hull_meV_per_atom": 47, "magnetic_order": "none"}, "notes_on_the_results": {"notes": ["Part of Sb 5p lies far down, among the s bands, which pull its lower mark down to −9.5 eV, and can pull its centre too, which comes out at −3.60 eV, so neither is given as a value."]}, "run_times": {"this_property": ["Our DFT code, r²SCAN+rVV10 single point with density of states (8 atoms, 4×4×4 k-mesh, 9×9×9 k-mesh for the density of states): 61 s on 16 vCPUs (Intel Xeon)."]}}